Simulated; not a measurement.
{"property": "nucleation of a metal on a surface: a small cluster, flat against heaped", "metal": "Ir", "atoms": 4, "substrate": "Ta(110)", "series": ["Ir clusters on Ta(110), by the number of atoms", "Clusters of 4 atoms on Ta(110), by the metal", "Clusters of 4 Ir atoms, by the substrate"], "slab": "The slab was cut from the bulk crystal, and its lowest 48 atoms are held. Its cell has 96 atoms.", "method": "Plane-wave PAW DFT, with a dipole correction, a 3×3 k-mesh and 0.15 eV of Gaussian smearing, from which the energies are extrapolated to none. r²SCAN+rVV10 (cutoff 570 eV) chose the structures. RPBE (420 eV) and PBEsol (420 eV) relaxed those again wherever they give a value, with no wider search. Each of these has its own lattice constant. In the DFT code each final energy had a search for lower electronic states with collinear spins, which doesn't try every magnetic order. There is no spin–orbit, zero-point or thermal term, and no vibrations were calculated. The free atom is in each method's lowest state, which needn't be the real atom's.", "search": "The learned potentials PET-MAD-S v1.6.0 and PET-OMat-S v1.0.0 (with D3) relaxed 216 random, grown and altered starts, and any that split or came within 4.3 Å of its periodic image was dropped. r²SCAN+rVV10 at 450 eV on a 2×2 k-mesh shifted off Γ began to relax 10 of their low structures, and went on with 3, of which 1 had the full settings. A potential also chose some of the relaxations' steps, but every structure here ends on DFT's own forces (at most 0.06 eV/Å, or 0.08 in the other relaxed methods).", "definitions": "A cluster is heaped if an atom sits on top of others, or stands over 1.2 Å above one and clearly further from the slab, so an upright one counts. Any other is called flat, and can be tilted, puckered or even three-dimensional. Either may be a saddle. One under which a bond of the slab has parted counts apart, as reacted. Reactions, alloying and defects weren't searched for. But for their difference, the energies are of the lower of flat and heaped, and a positive binding is a gain.", "known_errors": "This method missed our own marks against measurements. In r²SCAN+rVV10, dimers' binding on metals had a median error of 47% (0.09 eV; always guessing the measured median gives 34%), too strong in 6 of 14, with the right sign in 10 of 11 changes over 0.1 eV. Lone atoms' binding, nearly all on metals, had a median error of 26% (0.53 eV; always guessing the measured median gives 15%), too strong in 21 of 26, with the right sign in 48 of 62 changes over 0.1 eV. Whether the flat cluster of six is the lower gave the observed wetting in 50 of 59 pairs, and wrongly said 'wets' in 9 and 'does not wet' in 0, while guessing that metals alone are wetted gets 50. No nitride, silica or passivated face was among these. A search of twice the effort from another seed, on 25 random pairs of this sort, ended over 0.1 eV lower for 8 of 129 structures and as much higher for 1 (by at most 1.2 eV, or 11% of that one's binding against free atoms). It found 6 forms that the first hadn't, and missed 3. With a denser mesh (and a metal one layer thicker) or a wider sheet, the binding per atom of 12 clusters of four against free atoms moved by at most 0.09 eV (2%). Heaped less flat moved by at most 0.11 eV (10% of its mean size), but for one case whose new search missed the lowest heap, by 2.0 eV.", "energies_eV": {"binding per atom, against lone adatoms": {"r²SCAN+rVV10": -0.14, "RPBE": -0.17, "PBEsol": -0.06}, "binding of the last atom, against a lone adatom": {"r²SCAN+rVV10": -0.06, "RPBE": -0.12, "PBEsol": 0.04}, "energy per atom over the bulk metal": {"r²SCAN+rVV10": -0.72, "RPBE": -0.91, "PBEsol": -0.51}, "binding per atom, against free atoms": {"r²SCAN+rVV10": 8.29, "RPBE": 7.44, "PBEsol": 8.89}, "binding against two clusters, of 2 and 2 atoms": {"r²SCAN+rVV10": 0.17, "PBEsol": 0.33}}, "agreement_on_the_sign": {"binding per atom, against lone adatoms": "all 3 methods agree"}, "forms_not_found": {"heaped": "Of the heaped structures that r²SCAN+rVV10 followed, 1 became flat."}, "structures_in_r²SCAN+rVV10": {"surface_cell_ang": [[11.41, -8.07], [7.61, 10.76]], "flat": {"shape": "a line", "raised_atoms": 0, "distances_between_neighbours_ang": [2.76, 2.86, 2.86], "each_atom's_nearest_in_the_slab_ang": ["Ta 2.46, Ta 2.47", "Ta 2.46, Ta 2.48", "Ta 2.46, Ta 2.48", "Ta 2.46, Ta 2.47"], "heights_over_the_clean_slab's_highest_atom_but_H_ang": [1.81, 1.85, 1.85, 1.81], "largest_move_of_a_slab_atom_but_H_ang": 0.14, "bader_charge_e": -4.04, "atoms'_Hirshfeld_moments_muB": [0.0, 0.0, 0.0, 0.0], "moment_of_the_cell_muB": 0.0, "work_function_eV": 4.69, "binding_within_the_cluster_lifted_off_and_frozen_eV": 6.6, "binding_of_that_frozen_cluster_to_the_slab_eV": 26.57, "distance_to_its_periodic_image_ang": 8.7, "atoms_from_its_middle_ang": ["Ir 4.24 0.06 -0.02", "Ir 1.38 0.01 0.02", "Ir -1.38 -0.01 0.02", "Ir -4.24 -0.06 -0.02"], "nearest_slab_atoms_ang": ["Ta -3.33 1.39 -1.78", "Ta 3.33 -1.39 -1.78", "Ta -0.46 1.40 -1.78", "Ta 0.46 -1.39 -1.78", "Ta 5.28 1.40 -1.82", "Ta -5.28 -1.40 -1.82", "Ta 2.41 1.38 -1.77", "Ta -2.42 -1.38 -1.77", "Ta 6.17 -1.31 -1.69", "Ta -6.17 1.31 -1.69"]}}, "lone_adatom": {"binding_against_the_free_atom_eV": {"r²SCAN+rVV10": 8.43, "RPBE": 7.61, "PBEsol": 8.95}, "in_r²SCAN+rVV10": {"each_atom's_nearest_in_the_slab_ang": ["Ta 2.45, Ta 2.45, Ta 2.81, Ta 2.81"], "heights_over_the_clean_slab's_highest_atom_but_H_ang": [1.72], "largest_move_of_a_slab_atom_but_H_ang": 0.11, "bader_charge_e": -1.21, "atoms'_Hirshfeld_moments_muB": [0.0], "moment_of_the_cell_muB": 0.0, "work_function_eV": 4.85}}, "free_atom's_unpaired_electrons": {"r²SCAN+rVV10": 3.0, "RPBE": 3.0, "PBEsol": 3.0}, "bulk_metal_cohesive_energy_eV": {"r²SCAN+rVV10": 7.58, "RPBE": 6.53, "PBEsol": 8.38}, "clean_slab_in_r²SCAN+rVV10": {"work_function_eV": 4.99}, "other_runs": "Those of the lone adatom, the clean slab and the other references are in this pair's record of two atoms, and each smaller cluster's in its own.", "run_times": ["search for a cluster's structures on the learned potential PET-MAD-S v1.6.0 (100 atoms): 551 s on 8 vCPUs (AMD EPYC).", "search for a cluster's structures on the learned potential PET-OMat-S v1.0.0 (100 atoms): 581 s on 8 vCPUs (AMD EPYC).", "relaxation of a cluster on the slab, with no result as it ran out of memory, 10 runs: 678 to 1,924 s each on 16 vCPUs (AMD EPYC, Intel Xeon).", "r²SCAN+rVV10 points of a first look at a cluster (first steps chosen on PET-MAD-S v1.6.0, corrected to them), in the DFT code, 6 runs (100 atoms): 553 to 924 s each on 32 vCPUs (AMD EPYC, Intel Xeon).", "r²SCAN+rVV10 points of a first look at a cluster (first steps chosen on PET-OMat-S v1.0.0, corrected to them), in the DFT code, 4 runs (100 atoms): 514 to 695 s each on 32 vCPUs (AMD EPYC, Intel Xeon).", "r²SCAN+rVV10 points that relax a cluster (first steps chosen on PET-MAD-S v1.6.0, corrected to them), in the DFT code, 2 runs (100 atoms): 1,222 to 1,268 s each on 8 vCPUs (Intel Xeon).", "r²SCAN+rVV10 points that relax a cluster (first steps chosen on PET-OMat-S v1.0.0, corrected to them), in the DFT code (100 atoms): 367 s on 8 vCPUs (Intel Xeon).", "r²SCAN+rVV10 points that relax a cluster, with the search for lower states (first steps chosen on PET-OMat-S v1.0.0, corrected to them), in the DFT code (100 atoms): 1,345 s on 32 vCPUs (AMD EPYC).", "RPBE points that relax a cluster, with the search for lower states (first steps chosen on PET-OMat-S v1.0.0, corrected to them), in the DFT code (100 atoms): 400 s on 32 vCPUs (AMD EPYC).", "PBEsol points that relax a cluster, with the search for lower states (first steps chosen on PET-OMat-S v1.0.0, corrected to them), in the DFT code (100 atoms): 400 s on 32 vCPUs (AMD EPYC).", "r²SCAN+rVV10 single points of a cluster lifted off its slab, with the search for lower states, in the DFT code (4 atoms): 2,514 s on 8 vCPUs (Intel Xeon)."]}